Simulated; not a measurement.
{"formula": "Rb5Au2Te", "space_group": "I4/mcm", "property": "orbital make-up of the electronic states", "method": {"name": "r²SCAN, with Löwdin's projections of the states", "program": "our DFT code", "known_error": "In our tests on 61 crystals, our DFT code and VASP agreed within 0.05 eV on a centre and 1 point on a share nine times in ten, but another choice of orbitals often changes a share by 10 to 60% of itself, and typically moves a centre by 0.1 eV, or by 0.3 for an early metal's d and 0.7 for a metal's p."}, "notes": ["Our DFT code projects the states on free atoms' orbitals, made orthogonal by Löwdin's method, and our own script averages over energy, so counts and shares are approximate.", "A shell's centre is the mean energy of the middle 80% of its filled states, over all its element's atoms, and its marks are the means around their 10% and 90% points. Its count includes its share of the bonds, so a formally empty shell has one too.", "Energies are from the Fermi level, and states are counted down to −12 eV, or −17 for Rb 4p, Te 5s and Te 5p. A shell may have gaps between its marks, so its centre is a mean and needn't be a level. Weight in a distant band can pull a mark far out, and the centre too.", "Densities of states are of both spins, and are converged to about 5%, except beside narrow peaks and in dips. Those at the Fermi level are averaged over about 0.1 eV, so beside a steep edge they take in its tail.", "The empty d shell of Rb isn't projected on, though those of Ca, Sr and Ba are. So the other atoms' figures take in part of that weight, and can read up to about a fifth higher than they would beside one of those three.", "These states are calculated without spin–orbit coupling, which would split Au 5d, Rb 4p and Te 5p."], "caution": "Some of these results are doubtful; see the notes after them.", "values": {"filled_shells": {"Rb 4p": {"electrons_per_atom": 6.0, "centre_eV": -13.42, "lower_mark_eV": -13.8, "upper_mark_eV": -13.3}, "Au 5d": {"electrons_per_atom": 9.9, "centre_eV": -4.4, "lower_mark_eV": -5.1, "upper_mark_eV": -3.9}, "Te 5s": {"electrons_per_atom": 1.9, "centre_eV": -11.08, "lower_mark_eV": -11.3, "upper_mark_eV": -10.8}, "Te 5p": {"electrons_per_atom": 5.3, "centre_eV": -2.72, "lower_mark_eV": -2.9, "upper_mark_eV": -2.5}}, "states_at_the_fermi_level_per_eV_per_atom": 0.62, "mean_states_per_eV_per_atom_in_ranges_from_the_fermi_level": {"−1.5 to 0 eV": 0.084, "−0.3 to 0 eV": 0.29, "0 to 0.3 eV": 0.94, "0 to 1.5 eV": 0.66}, "shares_at_the_fermi_level_percent": {"Te 5p": 6, "Te 5s": 1, "the rest": 92}, "states_at_the_fermi_level_per_eV_per_atom_of_its_element": {"Au 5d": 0.012, "Te 5s": 0.07, "Te 5p": 0.28}}, "structure": {"cell": {"a": 9.063, "c": 16.615}, "sites": [["Rb", "4c", 0, 0, 0], ["Rb", "16l", 0.1793, 0.6793, 0.141], ["Au", "8h", 0.3895, 0.8895, 0], ["Te", "4a", 0, 0, 0.25]], "relaxed_in": "r²SCAN", "starting_structure": "a guess, made by putting other elements into another crystal's structure, and relaxing or resizing it with learned potentials"}, "ground_state": {"method": "r²SCAN", "program": "our DFT code", "energy_above_hull_meV_per_atom": 16, "magnetic_order": "none"}, "notes_on_the_results": {"notes": ["Within 1.5 eV of the Fermi level the density of states, per eV and atom and averaged over about 0.1 eV, is highest (1.26) at +1.35 eV. Unaveraged, it is under 0.002, as in a gap or a very light band, from about −2.28 to −0.93 eV.", "The rest of the states lies in shells that aren't named, such as most elements' outer s, or in no orbital, as between the atoms. At the Fermi level it is so large that the named shells are a poor description. Most metals' empty p shells aren't projected on, so their neighbours' counts and shares take in part of that weight."]}, "run_times": {"this_property": ["Our DFT code, r²SCAN single point with density of states (16 atoms, 5×5×5 k-mesh, 9×9×9 k-mesh for the density of states): 58 s on 16 vCPUs (Intel Xeon)."]}}